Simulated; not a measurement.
{"series": "Ordered monolayers: R = biphenyl-4-yl; bare Mo(110); 4.09 molecules per nm²", "what_changes": "the head", "about": "These values are gathered from the members' own records, and the series may have further members that aren't given here. A pair of members is compared in the methods that have both. The methods disagree on it if two put it in opposite orders, each by more than any stated margin, and it's otherwise too close to tell if one is within that margin. Signs are counted likewise. A percentage is null where the mean size is within the margin. Agreement between methods doesn't show that they're right.", "quantities": [{"quantity": "the energy of the equation, per molecule, in eV", "methods_and_checks": ["Plane-wave PAW DFT in VASP 6.6.1, at 0 K with no vibrations. rev-vdW-DF2 relaxed the structures, and r²SCAN+rVV10, optB88-vdW and BEEF-vdW are single points on those. These calculations missed our marks against measured monolayers, as their changes of work function are off by 69 to 87%, mostly too negative, and their energies are unchecked. A second, harder search of 55 random layers found a packing over 0.1 eV lower for 3 of them, by up to 0.3 eV (16%). It moved their changes of work function, which depend strongly on the packing, by about 0.14 eV (12%) on average, and by up to 1.6 eV."], "members": [{"member": "R–COOH → RCOO* + ½ H₂", "note": "A carboxylate has bent over, and binds through its carbon too, with two single C–O bonds. Its dipole is unlike the upright form's.", "rev-vdW-DF2": -2.89, "r²SCAN+rVV10": -3.08, "optB88-vdW": -3.18, "BEEF-vdW": -2.13}, {"member": "R–PO(OH)₂ → RPO₃H* + ½ H₂", "rev-vdW-DF2": -3.36, "r²SCAN+rVV10": -3.6, "optB88-vdW": -3.7, "BEEF-vdW": -2.77}, {"member": "R–SH → RS* + ½ H₂", "rev-vdW-DF2": -3.1, "r²SCAN+rVV10": -3.33, "optB88-vdW": -3.29, "BEEF-vdW": -2.67}], "agreement": {"margin": 0.1, "all methods": {"on_each_member's_sign": {"agree": 3, "disagree": 0}, "on_each_pair's_order": {"agree": 2, "disagree": 0, "too_close_to_tell": 1}}, "r²SCAN+rVV10 against rev-vdW-DF2": {"on_each_member's_sign": {"agree": 3, "disagree": 0}, "on_each_pair's_order": {"agree": 3, "disagree": 0}, "mean_difference": -0.22, "mean_absolute_difference_as_percent_of_the_mean_size": 7.1, "mean_absolute_difference_in_changes_between_members_as_percent_of_their_mean_size": 10.6}, "optB88-vdW against rev-vdW-DF2": {"on_each_member's_sign": {"agree": 3, "disagree": 0}, "on_each_pair's_order": {"agree": 3, "disagree": 0}, "mean_difference": -0.273, "mean_absolute_difference_as_percent_of_the_mean_size": 8.8, "mean_absolute_difference_in_changes_between_members_as_percent_of_their_mean_size": 31.9}, "BEEF-vdW against rev-vdW-DF2": {"on_each_member's_sign": {"agree": 3, "disagree": 0}, "on_each_pair's_order": {"agree": 2, "disagree": 0, "too_close_to_tell": 1}, "mean_difference": 0.593, "mean_absolute_difference_as_percent_of_the_mean_size": 19.0, "mean_absolute_difference_in_changes_between_members_as_percent_of_their_mean_size": 70.2}}}, {"quantity": "the change of work function, in eV", "methods_and_checks": ["Plane-wave PAW DFT in VASP 6.6.1, at 0 K with no vibrations. rev-vdW-DF2 relaxed the structures, and r²SCAN+rVV10, optB88-vdW and BEEF-vdW are single points on those. These calculations missed our marks against measured monolayers, as their changes of work function are off by 69 to 87%, mostly too negative, and their energies are unchecked. A second, harder search of 55 random layers found a packing over 0.1 eV lower for 3 of them, by up to 0.3 eV (16%). It moved their changes of work function, which depend strongly on the packing, by about 0.14 eV (12%) on average, and by up to 1.6 eV."], "members": [{"member": "R–COOH → RCOO* + ½ H₂", "note": "A carboxylate has bent over, and binds through its carbon too, with two single C–O bonds. Its dipole is unlike the upright form's.", "rev-vdW-DF2": -0.94, "r²SCAN+rVV10": -0.98, "optB88-vdW": -0.88, "BEEF-vdW": -0.77}, {"member": "R–PO(OH)₂ → RPO₃H* + ½ H₂", "rev-vdW-DF2": -2.45, "r²SCAN+rVV10": -2.6, "optB88-vdW": -2.4, "BEEF-vdW": -2.28}, {"member": "R–SH → RS* + ½ H₂", "rev-vdW-DF2": -1.56, "r²SCAN+rVV10": -1.63, "optB88-vdW": -1.52, "BEEF-vdW": -1.39}], "agreement": {"margin": 0.3, "all methods": {"on_each_member's_sign": {"agree": 3, "disagree": 0}, "on_each_pair's_order": {"agree": 3, "disagree": 0}}, "r²SCAN+rVV10 against rev-vdW-DF2": {"on_each_member's_sign": {"agree": 3, "disagree": 0}, "on_each_pair's_order": {"agree": 3, "disagree": 0}, "mean_difference": -0.0867, "mean_absolute_difference_as_percent_of_the_mean_size": 5.3, "mean_absolute_difference_in_changes_between_members_as_percent_of_their_mean_size": 7.3}, "optB88-vdW against rev-vdW-DF2": {"on_each_member's_sign": {"agree": 3, "disagree": 0}, "on_each_pair's_order": {"agree": 3, "disagree": 0}, "mean_difference": 0.05, "mean_absolute_difference_as_percent_of_the_mean_size": 3.0, "mean_absolute_difference_in_changes_between_members_as_percent_of_their_mean_size": 1.3}, "BEEF-vdW against rev-vdW-DF2": {"on_each_member's_sign": {"agree": 3, "disagree": 0}, "on_each_pair's_order": {"agree": 3, "disagree": 0}, "mean_difference": 0.17, "mean_absolute_difference_as_percent_of_the_mean_size": 10.3, "mean_absolute_difference_in_changes_between_members_as_percent_of_their_mean_size": 0.0}}}]}